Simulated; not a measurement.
{"property": "local vibrational modes of a defect", "host": "4H-SiC", "formula": "SiC", "defect": "S on a site of Si", "symbol": "S_Si", "charge": "+2", "space_group_of_the_host": "P6_3mc", "series": ["Local modes of an atom on a site of Si in 4H-SiC", "Local modes of S_Si in 4H-SiC, by charge", "Local modes of S_Si(+2) across hosts"], "method": "Every value is calculated by DFT, and not measured, in the plane-wave PAW program VASP 6.6.1, and is in the meta-GGA r²SCAN unless it's under another method's name. The cell has 96 sites, on the lattice of r²SCAN in our DFT code, with one mean-value k-point, a cutoff of 500 eV and the PAW files C_GW_new, S_GW and Si. Its charge has a uniform background, and its forces no correction for that. Each run began with a rough one in PBEsol, from neutral atoms, whose mismatch in charge can set off a BRMIX warning there. The form and spin that it starts from were the lowest at this charge in HSE06, in a search of many sites, shapes and spins in our DFT code, in which this charge is stable for some Fermi levels. That leaves out states whose carrier spreads into the host's bands. Such a search misses a lower form in about 4% of cases. r²SCAN relaxed that start, and moved the light atom (S#1) by ±0.02 Å along three axes. The other force constants began as the perfect supercell's in r²SCAN, with guessed springs for new bonds. Those that a local mode needs were then calculated, by further moves along it, until at least 95% of it lay along calculated moves. That analysis is by our own code. To compare methods, the screened hybrid HSE06 and the GGAs PBEsol and RPBE were each set to relax the defect in that cell, and to move it there along the highest of those modes, up to three (only the highest of a degenerate set), allowing for a small change in their shape. All keep that one lattice. Each method's own would change its values. There is no dispersion term, spin–orbit coupling, temperature or zero-point expansion of the lattice.", "lab_check": "For modes of heavier atoms, r²SCAN passed a check against 45 measured lines in semiconductors, with none in an oxide. It found no mode for one. Its harmonic values of the rest were 2.0% off on average and 9% at worst, and its changes between defects in one host were 8% off, with the right sign in 269 of the 270 that were over 3%. HSE06 was about 2% off, and PBEsol and RPBE 3 to 4% too low. Over both H and heavier atoms, 45 isotope shifts were 4.6% off. Most of the measured lines were read in abstracts, reviews and tables, and no mode in a gap of the host's bands was among them.", "known_error": "In 95 defects in oxides, nitrides and other crystals with wide gaps, a cell of about twice this size changed local modes by 0.5% on average and 2.6% at most, but for one that relaxed otherwise. A 2×2×2 k-mesh changed those of about 120 defects by 0.2% on average and 3% at most. Harder PAW files at 950 eV changed 115 defects' modes by 0.5% on average and 7% at most. Moving every atom changed three defects' by at most 0.2%. A mode near a band's edge can count as local in one cell and not in another, and one can be missed if it's weakly localised, above all in a gap, or if it lies mostly on a displaced neighbour. Under 1,000 cm⁻¹ HSE06's values, which come from its forces, are now and then rough. ", "definitions": "A local mode here lies outside the perfect crystal's phonon bands (over 1% above their top, or in a gap and 2.5% clear of them), and has at least 30% of its kinetic energy on the light atoms and their neighbours. The defect's other atoms may have modes of their own, which are given apart, and only where they were calculated and lie over 2% above the bands. The point group is that of the atoms within about 3 Å of the defect, to 0.05 Å. Modes that it makes degenerate are given as one, at their mean, since the cell's shape and its k-points can split them, and can lower the point group too. Wavenumbers are harmonic unless they're called anharmonic, and are for each element's commonest isotope. Whether a mode shows in infrared absorption or Raman scattering isn't calculated. A light atom's force constants and own wavenumbers are with every other atom held, along its three principal axes, and aren't lines of a spectrum. Its quartiles are those of the wavenumbers among which its kinetic energy along that axis is shared once all atoms move. Inside the host's bands these are rough, since they rest mostly on the perfect crystal's force constants, and are no sharp lines. A small v is a vacancy.", "structure_in_r²SCAN": {"shape": "One S lies on a 4-fold site of Si, with 4 C at 1.80 Å.", "point_group": "C3v", "atoms_Å": {"S#1": "0.000 0.000 0.000", "C#2": "0.000 1.692 -0.602", "C#3": "-1.470 -0.850 -0.602", "C#4": "1.471 -0.851 -0.601", "C#5": "-0.001 0.000 1.804"}, "largest_force_left_eV/Å": 0.009}, "electrons_in_r²SCAN": {"net_spin_μB": 0, "least_gap_within_one_spin_at_the_k_point_eV": 2.82, "energies_of_other_net_spins_above_it_unrelaxed_eV": {"2 μB": 2.83}}, "top_of_the_host's_phonon_bands_in_r²SCAN": "956 cm⁻¹, from the force constants of a perfect cell of 160 sites. Those lack the long-range field of the longest longitudinal optical waves, which may lie higher, or in a gap. Without that field a gap among the optical bands can also close, and a mode in it then isn't listed.", "local_modes": [{"r²SCAN_wavenumber_cm⁻¹": 695, "degeneracy": 1, "lies": "in the gap between the host's phonon bands, from 627 to 740 cm⁻¹", "motion": "It's mostly a motion of other atoms, with under a tenth of its kinetic energy on S#1.", "shares_of_its_kinetic_energy": {"C#2": 0.39, "C#5": 0.11, "C#3": 0.08, "C#4": 0.06}, "moves_for_a_longest_of_1": {"S#1": "0.01 -0.10 0.02", "C#2": "-0.01 0.93 -0.36", "C#3": "-0.38 -0.20 -0.14", "C#4": "0.34 -0.15 -0.16", "C#5": "0.00 0.02 0.53"}, "changes_of_bonds_with_those_moves": {"S#1–C#2": 1.1, "S#1–C#3": 0.41, "S#1–C#4": 0.36, "S#1–C#5": 0.51}, "isotopes_in_r²SCAN": [{"change": "¹³C in place of ¹²C at C#2", "wavenumber_cm⁻¹": 691, "shift_cm⁻¹": -4.2}], "by_method_cm⁻¹": {"r²SCAN": 695, "HSE06": 711, "PBEsol": 700, "RPBE": 695}, "methods'_range_as_%_of_their_mean": 2.4}, {"r²SCAN_wavenumber_cm⁻¹": 683, "degeneracy": 2, "split_in_this_cell_into_cm⁻¹": [686, 679], "lies": "in the gap between the host's phonon bands, from 627 to 740 cm⁻¹", "motion": "It's mostly a motion of other atoms, with under a tenth of its kinetic energy on S#1.", "shares_of_its_kinetic_energy": {"C#3": 0.29, "C#4": 0.27, "C#2": 0.14, "S#1": 0.08, "C#5": 0.03}, "isotopes_in_r²SCAN": [{"change": "³⁴S in place of ³²S at S#1", "wavenumber_cm⁻¹": 681, "shift_cm⁻¹": -1.6}], "by_method_cm⁻¹": {"r²SCAN": 686, "HSE06": 716, "PBEsol": 693, "RPBE": 688}, "methods'_range_as_%_of_their_mean": 4.2}, {"r²SCAN_wavenumber_cm⁻¹": 676, "degeneracy": 1, "lies": "in the gap between the host's phonon bands, from 627 to 740 cm⁻¹", "motion": "It's mostly a motion of other atoms, with under a tenth of its kinetic energy on S#1.", "shares_of_its_kinetic_energy": {"C#5": 0.56, "C#4": 0.1, "S#1": 0.08, "C#3": 0.03, "C#2": 0.02}, "moves_for_a_longest_of_1": {"S#1": "0.03 -0.02 -0.22", "C#2": "-0.01 -0.17 0.10", "C#3": "0.17 0.12 0.11", "C#4": "-0.32 0.20 0.19", "C#5": "-0.01 0.03 1.00"}, "changes_of_bonds_with_those_moves": {"S#1–C#2": -0.24, "S#1–C#3": -0.29, "S#1–C#4": -0.53, "S#1–C#5": 1.22}, "isotopes_in_r²SCAN": [{"change": "³⁴S in place of ³²S at S#1", "wavenumber_cm⁻¹": 674, "shift_cm⁻¹": -1.5}, {"change": "¹³C in place of ¹²C at C#5", "wavenumber_cm⁻¹": 659, "shift_cm⁻¹": -17.3}], "by_method_cm⁻¹": {"r²SCAN": 676, "HSE06": 704, "PBEsol": 683, "RPBE": 678}, "methods'_range_as_%_of_their_mean": 4.1}], "light_atoms_in_r²SCAN": [{"atom": "S#1", "neighbours_Å": {"C#2": 1.796, "C#3": 1.801, "C#4": 1.803, "C#5": 1.804}, "principal_axes": [{"axis": "-0.22 -0.96 0.19", "force_constant_eV/Å²": 27.8, "own_wavenumber_cm⁻¹": 486, "quartiles_cm⁻¹": [340, 420, 540]}, {"axis": "0.36 0.10 0.93", "force_constant_eV/Å²": 27.5, "own_wavenumber_cm⁻¹": 484, "quartiles_cm⁻¹": [340, 430, 540]}, {"axis": "0.90 -0.28 -0.32", "force_constant_eV/Å²": 27.4, "own_wavenumber_cm⁻¹": 482, "quartiles_cm⁻¹": [340, 430, 540]}]}], "bonds_by_method_Å": {"mean from S#1 to C#2, C#3, C#4 and C#5": {"r²SCAN": 1.801, "HSE06": 1.793, "PBEsol": 1.792, "RPBE": 1.801}}, "host_crystal": {"primitive_cell_Å": ["3.0779 0.0000 0.0000", "-1.5390 2.6655 0.0000", "0.0000 0.0000 10.0772"], "supercell_matrices": {"96 sites": [[4, 2, 0], [-2, 2, 0], [1, 2, 1]]}}, "run_times": ["r²SCAN relaxation, force constants and local modes, in VASP, in the small cell (96 atoms): 2,042 s on 16 vCPUs (AMD EPYC).", "HSE06 relaxation and displacements, in VASP, in the small cell (96 atoms): 844 s on 32 vCPUs (Intel Xeon).", "PBEsol relaxation and displacements, in VASP, in the small cell (96 atoms): 284 s on 16 vCPUs (Intel Xeon).", "RPBE relaxation and displacements, in VASP, in the small cell (96 atoms): 557 s on 16 vCPUs (AMD EPYC).", "r²SCAN single point at another spin, in VASP, in the small cell (96 atoms): 158 s on 16 vCPUs (Intel Xeon)."]}